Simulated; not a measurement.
{"title": "C dissolved in Ta, between its sites and at its vacancies", "series": ["C in elemental metals, at vacancies", "C in elemental metals, between the sites", "Light impurities in Ta, at vacancies", "Light impurities in Ta, between the sites"], "method": "Plane-wave PAW DFT in VASP 6.6.1, in a neutral periodic cell of the ideal crystal, of fixed size, with no spin–orbit coupling. The supercells have no spin, though PBEsol tested the guest's main structures for a moment. The learned potentials PET-OMat-S 1.0 and PET-MAD-S 1.6 proposed structures and shaped the optimiser's steps, and give none of the values. r²SCAN relaxed them with quicker settings: a coarse 2×2×2 k-mesh, a smearing of 0.2 eV, a cutoff of 400 eV, and softer PAW datasets, some with fewer semicore shells. Those also gave the guest's force constants, by central differences with the host held still. Its final energies are single points at 500 eV, with the recommended or harder datasets, on a 4×4×4 mesh in the coarse mesh's density (Harris's energy), extrapolated from a smearing of 0.1 eV to none. For those each structure was given any symmetry that it had within 0.1 Å, and stretched to those datasets' lattice, which was relaxed at 800 eV. r²SCAN+rVV10, PBEsol and RPBE gave single points at those structures on the coarse mesh, stretched to each one's own lattice (for r²SCAN+rVV10 only to first order, by the pressure), and take r²SCAN's correction for the mesh and its force constants. Each relaxed its own gases and elements.", "search": "Each potential relaxed the guest from starts all over the crystal and within 2.8 Å of each vacancy, and shook the lowest forms. r²SCAN screened the unlike low ones by single points, and relaxed the likeliest. A lower form can be missed, and the guest meets no other defect or guest. Twenty random cases were searched again, harder and from another seed but with the same potentials. They gave no lower interstitial, and one trap that was 0.04 eV lower. ", "definitions": "A solution energy is that of putting one guest atom in the crystal, in the lowest form found, and is positive where that costs energy. It's static unless it has the zero-point energies, of the guest and the gas alone. At a vacancy the guest may take the empty site or lie beside it, and the removed atom joins the host. A binding energy is that gained when an interstitial guest meets a vacancy that is already there. A solubility is the guests per host atom in equilibrium with 1 bar of each named gas, for an ideal gas and guests that don't meet. Above about −2 it only says how far the guest's activity must fall for the solution to be dilute, and any compound that the guest forms with the host would cap it. Values at a temperature count the guest's own harmonic vibrations and its equivalent places, but not the host's vibrations, expansion, melting or changes of phase, which can be worth a decade or two. A relaxation volume is the defect's swelling of the crystal at a fixed shape: the rise in the cell's pressure times its volume, over the bulk modulus for an even scaling of the perfect crystal. A free crystal's can differ much where the crystal is anisotropic or its atoms shift under pressure, and a small one even in sign. The strain energy is roughly what the even swelling would release, and hasn't been taken off.", "known_errors": "The main method was set against measurements of B, C, N or O in metals, few of which are the metals of chips: 4 heats of solution were off by 35% on average (0.32 eV, at worst 0.76, and 1 too high), and their changes between hosts by 29%, with the right sign in 3 of the 3 large ones; 3 heats of solution under −2 eV were off by 3% on average (0.18 eV, at worst 0.25, and 2 too high), and their changes between hosts by 15%, with the right sign in 2 of the 2 large ones; 3 solubilities were off by 1.6 decades on average (at worst 1.6, and 1 too high). That missed our marks for the heats of solution. Any other quantity here is unchecked. In tests, a still finer mesh moved solution and binding energies by up to 0.07 eV (6%) in eight cases, harder datasets at 600 eV by up to 0.04 eV (1%) in six, and a self-consistent density moved five solution energies by up to 0.03 eV (1%). Seventeen metals' vacancies were within 3% of a second program's. The fine mesh's own correction can be 0.6 eV (20 to 60%), so the other methods, which borrow it, aren't wholly independent. The cell's size wasn't tested. Relaxation volumes come from the coarse mesh, and were up to 12% off for five interstitials, and probably about 20% for copper's vacancy, though one doubtful test gave 50%.", "host": {"name": "Ta", "structure": "body-centred cubic", "space_group": "Im-3m (229)", "r²SCAN lattice constants, Å": [3.308, 3.308, 3.308], "r²SCAN bulk modulus, under a uniform stretch with no relaxation, GPa": 202, "supercell": "108 sites, about 14 Å or more from their images"}, "forms": {"as an interstitial": {"solution energy, eV": {"from diamond": {"static": {"r²SCAN": -1.25, "r²SCAN+rVV10": -1.24, "PBEsol": -0.9, "RPBE": -1.08}}, "from CH₄, leaving H₂": {"static": {"r²SCAN": 0.1, "r²SCAN+rVV10": -0.02, "PBEsol": 0.39, "RPBE": 0.37}, "with zero-point energies": {"r²SCAN": -0.45, "r²SCAN+rVV10": -0.57, "PBEsol": -0.14, "RPBE": -0.16}}}, "agreement": "r²SCAN, r²SCAN+rVV10, PBEsol and RPBE put the static solution energy from diamond from -1.25 to -0.90 eV, a spread of 28% of r²SCAN's value.", "log₁₀ of the solubility in this form": {"under CH₄ and H₂": {"100 °C": {"r²SCAN": 9.6, "r²SCAN+rVV10": 11.1, "PBEsol": 5.5, "RPBE": 5.7}, "400 °C": {"r²SCAN": 7.8, "r²SCAN+rVV10": 8.7, "PBEsol": 5.5, "RPBE": 5.6}, "800 °C": {"r²SCAN": 7.2, "r²SCAN+rVV10": 7.8, "PBEsol": 5.8, "RPBE": 5.9}}}, "r²SCAN's lowest form": {"form": "The guest lies 1.65 Å from the nearest site, which is one of Ta.", "guest's nearest atoms' distances, Å": {"Ta": [2.05, 2.05, 2.23, 2.23, 2.23, 2.23]}, "guest's Bader charge, e": -1.95, "guest's Bader volume, Å³": 10.6, "quanta of the guest's vibrations, meV": [68, 68, 102], "relaxation volume, Å³": 8.5, "strain energy of the fixed cell, eV": 0.02, "atoms around the guest (x y z from it, Å)": "Ta -2.05 0.00 0.00; Ta 2.05 0.00 0.00; Ta 0.00 -1.57 -1.57; Ta 0.00 1.57 -1.57; Ta 0.00 -1.57 1.57; Ta 0.00 1.57 1.57; Ta 1.68 0.00 -3.30; Ta 1.68 -3.30 0.00"}}, "at a vacancy": {"lone vacancy's formation energy, eV": {"r²SCAN": 3.07, "r²SCAN+rVV10": 3.19, "PBEsol": 3.2, "RPBE": 2.88}, "solution energy, with the making of the vacancy, eV": {"from diamond": {"static": {"r²SCAN": 1.38, "r²SCAN+rVV10": 1.5, "PBEsol": 1.82, "RPBE": 1.39}}, "from CH₄, leaving H₂": {"static": {"r²SCAN": 2.73, "r²SCAN+rVV10": 2.72, "PBEsol": 3.11, "RPBE": 2.83}, "with zero-point energies": {"r²SCAN": 2.18, "r²SCAN+rVV10": 2.17, "PBEsol": 2.58, "RPBE": 2.3}}}, "binding energy, eV": {"static": {"r²SCAN": 0.44, "r²SCAN+rVV10": 0.45, "PBEsol": 0.47, "RPBE": 0.41}, "with zero-point energies": {"r²SCAN": 0.44, "r²SCAN+rVV10": 0.45, "PBEsol": 0.48, "RPBE": 0.41}}, "agreement": "r²SCAN, r²SCAN+rVV10, PBEsol and RPBE put the static binding energy from 0.41 to 0.47 eV, a spread of 14% of r²SCAN's value.", "log₁₀ of the vacancies per host atom that would trap half of the guests": {"100 °C": {"r²SCAN": -6.8, "r²SCAN+rVV10": -7.0, "PBEsol": -7.3, "RPBE": -6.5}, "400 °C": {"r²SCAN": -4.2, "r²SCAN+rVV10": -4.3, "PBEsol": -4.5, "RPBE": -4.0}, "800 °C": {"r²SCAN": -3.0, "r²SCAN+rVV10": -3.0, "PBEsol": -3.1, "RPBE": -2.9}}, "log₁₀ of the solubility in this form, with vacancies in equilibrium": {"under CH₄ and H₂": {"100 °C": {"r²SCAN": -25.1, "r²SCAN+rVV10": -24.9, "PBEsol": -30.4, "RPBE": -26.7}, "400 °C": {"r²SCAN": -11.0, "r²SCAN+rVV10": -10.9, "PBEsol": -13.9, "RPBE": -11.9}, "800 °C": {"r²SCAN": -4.2, "r²SCAN+rVV10": -4.2, "PBEsol": -6.1, "RPBE": -4.8}}}, "in r²SCAN": {"form": "The guest lies 1.56 Å from the nearest site, which is one of Ta. Site with no atom of its own within 0.7 Å: Ta (4.0 Å from the guest).", "guest's nearest atoms' distances, Å": {"Ta": [2.08, 2.1, 2.19, 2.22, 2.22, 2.24]}, "guest's Bader charge, e": -1.93, "guest's Bader volume, Å³": 10.7, "quanta of the guest's vibrations, meV": [70, 71, 94], "relaxation volume, Å³": -1.0, "strain energy of the fixed cell, eV": 0.0, "atoms around the guest (x y z from it, Å)": "Ta -2.06 0.22 -0.22; Ta 2.09 -0.02 0.02; Ta 0.04 -1.55 1.55; Ta 0.07 1.57 1.57; Ta 0.07 -1.57 -1.57; Ta 0.21 1.57 -1.57; Ta -1.63 3.25 -0.04; Ta -1.63 0.04 -3.25"}}}, "run_times": ["a perfect crystal, relaxed in r²SCAN in VASP, 4 runs (1 to 2 atoms): 37 to 83 s each on 32 vCPUs (AMD EPYC, Intel Xeon).", "a perfect crystal, relaxed in PBEsol in VASP, 3 runs (1 to 2 atoms): 37 to 65 s each on 32 vCPUs (AMD EPYC, Intel Xeon).", "a perfect crystal, relaxed in RPBE in VASP, 3 runs (1 to 2 atoms): 35 to 56 s each on 32 vCPUs (AMD EPYC, Intel Xeon).", "a perfect crystal, relaxed in r²SCAN+rVV10 in VASP, 3 runs (1 to 2 atoms): 51 to 73 s each on 32 vCPUs (AMD EPYC).", "a reference gas, relaxed in r²SCAN in VASP, with its vibrations, 2 runs (2 to 5 atoms): 197 to 443 s each on 16 vCPUs (AMD EPYC).", "a reference gas, relaxed in PBEsol in VASP, with its vibrations, 2 runs (2 to 5 atoms): 195 to 223 s each on 16 vCPUs (AMD EPYC).", "a reference gas, relaxed in RPBE in VASP, with its vibrations, 2 runs (2 to 5 atoms): 90 to 269 s each on 16 vCPUs (AMD EPYC, Intel Xeon).", "a reference gas, relaxed in r²SCAN+rVV10 in VASP, with its vibrations, 2 runs (2 to 5 atoms): 550 to 2,214 s each on 16 vCPUs (AMD EPYC).", "single points in r²SCAN and r²SCAN+rVV10 in VASP, with Bader charges by critic2, and r²SCAN's levels on the fine mesh, 5 runs (107 to 109 atoms): 4,121 to 8,851 s each on 32 vCPUs (AMD EPYC).", "a PBEsol single point in VASP, on the coarse mesh, 5 runs (107 to 109 atoms): 1,067 to 1,679 s each on 16 vCPUs (AMD EPYC, Intel Xeon).", "a RPBE single point in VASP, on the coarse mesh, 5 runs (107 to 109 atoms): 1,043 to 1,646 s each on 16 vCPUs (AMD EPYC, Intel Xeon).", "a search for forms and paths with the learned potential PET-OMat-S 1.0, which only proposes structures (109 atoms): 228 s on 8 vCPUs (Intel Xeon).", "a search for forms and paths with the learned potential PET-MAD-S 1.6, which only proposes structures (109 atoms): 478 s on 8 vCPUs (AMD EPYC).", "the choice of the next runs, with any further paths from the learned potential PET-OMat-S 1.0, 3 runs: 2 to 3 s each on 4 vCPUs (AMD EPYC).", "a r²SCAN single point in VASP, to screen a proposed structure, 8 runs (107 to 109 atoms): 1,444 to 2,626 s each on 16 vCPUs (AMD EPYC, Intel Xeon).", "a r²SCAN relaxation in VASP, with the guest's force constants, 2 runs (108 to 109 atoms): 3,775 to 5,225 s each on 32 vCPUs (AMD EPYC, Intel Xeon).", "a r²SCAN search for a saddle in VASP, with the guest's force constants and a descent to its ends (109 atoms): 6,864 s on 32 vCPUs (AMD EPYC).", "PBEsol single points in VASP, with and without spin, 3 runs (108 to 109 atoms): 3,814 to 4,598 s each on 16 vCPUs (AMD EPYC).", "a search for single sites' forms with the learned potential PET-MAD-S 1.6, which only proposes structures (107 atoms): 177 s on 4 vCPUs (AMD EPYC).", "a search for single sites' forms with the learned potential PET-OMat-S 1.0, which only proposes structures (107 atoms): 128 s on 4 vCPUs (AMD EPYC).", "a r²SCAN relaxation in VASP (107 atoms): 2,723 s on 32 vCPUs (AMD EPYC).", "a search for the guest's forms at a vacancy with the learned potential PET-OMat-S 1.0, which only proposes structures (108 atoms): 112 s on 8 vCPUs (AMD EPYC).", "a search for the guest's forms at a vacancy with the learned potential PET-MAD-S 1.6, which only proposes structures (108 atoms): 154 s on 8 vCPUs (AMD EPYC)."]}